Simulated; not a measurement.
{"formula": "PdTi5S10", "space_group": "P-1", "property": "plasma frequency and Fermi velocity", "method": {"name": "r²SCAN", "program": "The DFT code and BoltzTraP2 26.3.1", "known_error": "In our tests on 28 metals, its plasma frequencies missed the measured ones by 13% in the median and were mostly too high, most of all in the magnets Fe and FeSn, at 1.7 and 2.6 times the measured."}, "notes": ["BoltzTraP2 interpolated the bands from 8582 irreducible k-points. The sums over the Fermi surface are at 300 K, without spin–orbit coupling. The plasma frequency is Drude's, unscreened. All electrons are taken to have one mean free path λ, which isn't calculated. Correlations that make electrons heavier are left out."], "caution": "Some of these results are doubtful; see the notes after them.", "values": {"plasma_frequency_eV": 1.32, "rms_fermi_velocity_1e5_m_per_s": 2.75, "resistivity_times_mean_free_path_1e-16_ohm_m2": 81.7, "lowest_plasma_frequency_eV": 1.17, "highest_plasma_frequency_eV": 1.46, "resistivity_times_mean_free_path_along_best_axis_1e-16_ohm_m2": 69.1, "resistivity_times_mean_free_path_along_worst_axis_1e-16_ohm_m2": 99.8}, "structure": {"cell": {"a": 5.933, "b": 6.847, "c": 8.37, "alpha": 107.7, "beta": 110.96, "gamma": 89.67}, "sites": [["Pd", "1a", 0, 0, 0], ["Ti", "1e", 0.5, 0.5, 0], ["Ti", "2i", 0.1031, 0.693, 0.2082], ["Ti", "2i", 0.3023, 0.1008, 0.6013], ["S", "2i", 0.0151, 0.9576, 0.6941], ["S", "2i", 0.1859, 0.4436, 0.7032], ["S", "2i", 0.2172, 0.3566, 0.0961], ["S", "2i", 0.383, 0.8418, 0.1036], ["S", "2i", 0.4179, 0.7575, 0.4986]], "relaxed_in": "r²SCAN", "starting_structure": "a guess, made by putting other elements into another crystal's structure, and relaxing or resizing it with learned potentials"}, "ground_state": {"method": "r²SCAN", "program": "dft", "energy_above_hull_meV_per_atom": 2, "magnetic_order": "none"}, "notes_on_the_results": {"notes": ["The plasma frequency is 1.46 eV at 8° from [101], 1.31 at 17° from [1−1−1] and 1.17 at 9° from [110], with a root mean square of 1.32. On their own k-mesh, these sums have 0.17 states per eV and atom at the Fermi level.", "The resistivity times λ is 69.1 × 10⁻¹⁶ Ω m² at 5° from [101], 81.8 at 12° from [1−1−1] and 99.8 at 11° from [110], with a harmonic mean of 81.7.", "In this method it has few carriers, whose number rests on a slight overlap of the bands, so these figures are only rough."]}, "run_times": {"this_property": ["r²SCAN single point with band energies, 18 runs (16 atoms, 180 k-points): from 22 s (bands at 141 k-points) to 64 s (bands at 1,072 k-points) on 16 vCPUs (AMD EPYC), summing to 13 min.", "BoltzTraP2, band interpolation and Boltzmann transport, 4 runs (16 atoms, 6 bands): from 3 s (141 irreducible k-points) to 53 s (3,076 irreducible k-points) on 4 vCPUs (AMD EPYC), summing to 64 s.", "BoltzTraP2, band interpolation and Boltzmann transport (16 atoms, 6 bands, 8,582 irreducible k-points): 2.6 min on 32 vCPUs (AMD EPYC).", "Together these used 4.9 vCPU-hours."]}}